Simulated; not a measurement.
{"series": "Adsorption of the β-diketones on amorphous Si₃N₄ with 4.3 NH₂ and 4.3 NH per nm²", "what_changes": "the end groups", "about": "These values are gathered from the members' own records, and the series may have further members that aren't given here. A pair of members is compared in the methods that have both. The methods disagree on it if two put it in opposite orders, each by more than any stated margin, and it's otherwise too close to tell if one is within that margin. Signs are counted likewise. A percentage is null where the mean size is within the margin. Agreement between methods doesn't show that they're right.", "quantities": [{"quantity": "adsorption energy, in eV", "methods_and_checks": ["Plane-wave PAW DFT, with one adsorbate in a periodic slab's cell. A learned potential proposed the poses, r²SCAN+rVV10 relaxed the best, and the other functionals took its lowest structure, which they relaxed again on metals and left as it was elsewhere, so another form may be lower in them. Each value is for the lowest structure found in which the adsorbate stays whole, counted from the clean slab and the free adsorbate, and is negative for binding. A member that reacted in every start, or in effect in its lowest structure, is missing. Reactions weren't searched for and no barrier was calculated, so a member with no remark on a lower product may be only metastable too. Members can also differ in their cell, as each one's coverage shows, and unlike surfaces in their slab's thickness and in how fully they're ended."], "members": [{"member": "Hacac", "note": "0.9 per nm²; hydrogen-bonded; counted from a metastable form of the clean slab; its class is unchecked against measurements", "r²SCAN+rVV10": -0.7, "rev-vdW-DF2": -0.63, "RPBE-D3": -0.71, "HSE06-D3": -0.75, "ωB97M-V": -0.75}, {"member": "Hhfac", "note": "0.9 per nm²; no bond to the surface; counted from a metastable form of the clean slab; the search also met a lower product of a reaction, at -1.47 eV in r²SCAN+rVV10; its class is unchecked against measurements", "r²SCAN+rVV10": -0.8, "rev-vdW-DF2": -0.62, "RPBE-D3": -0.59, "HSE06-D3": -0.67, "ωB97M-V": -0.83}, {"member": "Hthd", "note": "0.4 per nm²; no bond to the surface; counted from a metastable form of the clean slab; the search also met a lower product of a reaction, at -0.88 eV in r²SCAN+rVV10; its class is unchecked against measurements", "r²SCAN+rVV10": -0.86, "rev-vdW-DF2": -0.74, "RPBE-D3": -0.85, "HSE06-D3": -0.91, "ωB97M-V": -0.97}], "agreement": {"margin": 0.05, "all methods": {"on_each_member's_sign": {"agree": 3, "disagree": 0}, "on_each_pair's_order": {"agree": 2, "disagree": 1}}, "rev-vdW-DF2 against r²SCAN+rVV10": {"on_each_member's_sign": {"agree": 3, "disagree": 0}, "on_each_pair's_order": {"agree": 2, "disagree": 0, "too_close_to_tell": 1}, "mean_difference": 0.123, "mean_absolute_difference_as_percent_of_the_mean_size": 15.7, "mean_absolute_difference_in_changes_between_members_as_percent_of_their_mean_size": 68.8}, "RPBE-D3 against r²SCAN+rVV10": {"on_each_member's_sign": {"agree": 3, "disagree": 0}, "on_each_pair's_order": {"agree": 2, "disagree": 1}, "mean_difference": 0.07, "mean_absolute_difference_as_percent_of_the_mean_size": 9.7, "mean_absolute_difference_in_changes_between_members_as_percent_of_their_mean_size": 137.5}, "HSE06-D3 against r²SCAN+rVV10": {"on_each_member's_sign": {"agree": 3, "disagree": 0}, "on_each_pair's_order": {"agree": 2, "disagree": 1}, "mean_difference": 0.01, "mean_absolute_difference_as_percent_of_the_mean_size": 9.7, "mean_absolute_difference_in_changes_between_members_as_percent_of_their_mean_size": 112.5}, "ωB97M-V against r²SCAN+rVV10": {"on_each_member's_sign": {"agree": 3, "disagree": 0}, "on_each_pair's_order": {"agree": 3, "disagree": 0}, "mean_difference": -0.0633, "mean_absolute_difference_as_percent_of_the_mean_size": 8.1, "mean_absolute_difference_in_changes_between_members_as_percent_of_their_mean_size": 50.0}}}]}